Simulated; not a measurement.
{"formula": "MgCuIn2", "space_group": "Cmcm", "property": "Bader charges", "method": {"name": "r²SCAN, with Bader's analysis of the density", "program": "our DFT code", "known_error": "In our tests on over 100 crystals, our DFT code's and VASP's mean charges of an element differed by 0.01 e in the median, and by about 0.3 e at most, in perchlorates, where our DFT code's match a calculation with all the electrons."}, "notes": ["A Bader charge is not an oxidation state: in a salt it's usually smaller, and in an alloy it also counts how the atoms share the space.", "Our own script averages the atoms' charges, and gives any maximum of the density on a bond between two like atoms of a non-metal or metalloid to those atoms.", "Electrons between the atoms, as in an electride, count as an atom's unless the density has a maximum there."], "structure": {"cell": {"a": 4.244, "b": 9.928, "c": 7.631}, "sites": [["Mg", "4c", 0, 0.0648, 0.25], ["Cu", "4c", 0, 0.7825, 0.25], ["In", "8f", 0, 0.3582, 0.0507]], "relaxed_in": "r²SCAN", "starting_structure": "a guess, made by putting other elements into another crystal's structure, and relaxing or resizing it with learned potentials"}, "values": {"mean_charges_e": {"Mg": 1.52, "Cu": -0.93, "In": -0.3}, "mean_basin_volumes_Å3": {"Mg": 7.9, "Cu": 20.7, "In": 25.9}}, "ground_state": {"method": "r²SCAN", "program": "our DFT code", "energy_above_hull_meV_per_atom": 20, "magnetic_order": "none"}, "run_times": {"this_property": ["Our DFT code, r²SCAN single point with Bader charges (8 atoms, 540 k-points): 15 s on 4 vCPUs (AMD EPYC)."]}}